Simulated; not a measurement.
{"formula": "Cm(OH)3", "space_group": "P6_3/m", "property": "effective masses", "method": {"name": "r²SCAN without spin–orbit coupling or phonons, as the bare bands' conductivity masses, averaged over each edge's carriers at 300 K", "program": "The DFT code and BoltzTraP2 26.3.1"}, "notes": ["A carrier's mass is the harmonic mean over directions.", "The distance to the next band is the least at one k-point, among the states within 0.1 eV of the edge.", "The masses are averaged over magnetic domains.", "The moments are held in their order, which a real crystal may have lost at 300 K. Another order, even of nearly the same energy, can halve or double a heavy mass.", "In reality an actinide's 5f bands are much changed by spin–orbit coupling and by correlation, which are left out, so the figures for any edge that is made of them are only a rough guide.", "The remaining notes are on the crystal's structure and ground state.", "Nearly all the compounds of Cm from which the hull is built are copies of like elements' compounds, so a missing competing phase is likelier than usual.", "The gap in r²SCAN is typically 20 to 30% too narrow, by our tests.", "With spin–orbit coupling a gap in r²SCAN is usually too narrow, so it needn't be nearer the real one than the gap without.", "r²SCAN can choose the wrong magnetic order, or give one to a crystal that really has none."], "caution": "Some of these results are doubtful; see the notes after them.", "values": {"electron_mass_mₑ": 0.5, "electron_masses_by_direction_mₑ": {"in the ab plane": 0.52, "along c": 0.46}, "electron_density_of_states_mass_mₑ": 0.49, "effective_density_of_conduction_states_at_300_K_per_cm3": 8.6e+18, "distance_to_the_next_conduction_band_of_its_spin_eV": 1.17, "hole_mass_mₑ": 9.6, "hole_masses_by_direction_mₑ": {"in the ab plane": 16, "along c": 5.4}, "hole_density_of_states_mass_mₑ": 16, "effective_density_of_valence_states_at_300_K_per_cm3": 1.7e+21, "distance_to_the_next_valence_band_of_its_spin_eV": 0.0}, "structure": {"cell": {"a": 6.418, "c": 3.703}, "sites": [["Cm", "2c", "1/3", "2/3", 0.25], ["O", "6h", 0.3927, 0.082, 0.25], ["H", "6h", 0.2744, 0.1325, 0.25]], "relaxed_in": "r²SCAN", "starting_structure": "a guess, made by putting other elements into another crystal's structure, with its cell estimated from like compounds, by learned potentials and a fit to DFT's volumes"}, "ground_state": {"method": "r²SCAN", "program": "dft", "energy_above_hull_meV_per_atom": 0, "magnetic_order": "antiferromagnetic"}, "notes_on_the_results": {"notes": ["The magnetic cell is twice as large as the crystal's primitive cell. That folds the bands, so the next band can be the same one, brought from another wavevector."], "on_the_method": {"known_error": "We have no test on magnets or on bands as narrow as its holes', whose masses depend strongly on the functional, and whose real carriers often hop as small polarons."}}, "run_times": {"this_property": ["r²SCAN single point with band energies, 5 runs (28 atoms, 180 k-points, spin-polarised): from 71 s (bands at 123 k-points) to 1.8 min (bands at 309 k-points) on 16 vCPUs (Intel Xeon), summing to 8.3 min.", "BoltzTraP2, band interpolation and Boltzmann transport (28 atoms, 26 bands, 621 irreducible k-points): 27 s on 4 vCPUs (AMD EPYC).", "Together these used 2.2 vCPU-hours."]}}